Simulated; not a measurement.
{"material": "I-42d CuGaSe₂(110) on R-3m Ba₃V₂O₈(01-12)", "family": "junctions of semiconductors and insulators", "design": {"substrate": "Ba3V2O8", "film": "CuGaSe2", "fit": 1}, "method": "One abrupt interface between two stoichiometric slabs in vacuum, at 0 K, with the film strained to the substrate. Indices are on the axes of each space group's standard setting. Each crystal was relaxed beforehand in r²SCAN+rVV10 in VASP. The learned potential PET-MAD ranked its faces and endings, and with D3 chose the arrangement, and but for magnetic metals and some other magnets set the film's thinning and inner displacements and each slab's far face, which DFT holds as they are. r²SCAN+rVV10 in our DFT code (PAW, 480 eV, dipole correction) relaxed up to 6 Å on each side of the interface, and the same atoms of each slab alone, for up to three pairs of endings. The values are those of the pair with the highest work of separation less the cost of its two cuts, which is the potential's less what the bare slabs gain in DFT. Band edges are those of the unstrained bulk crystals in HSE06, plus any spin–orbit shift from r²SCAN in VASP, lined up by the atoms' potentials in each slab's middle, and followed to the interface along any field there.", "check_against_measurements": {"summary": "The valence offsets were compared with published measurements on 103 pairs, whatever face was measured, and the conduction offsets on 40, many of them derived from measured gaps. They were 0.91 and 0.93 eV off (root mean square). Half of the valence offsets were within 0.38 eV, but 19 missed by over 1 eV, and the worst by 3.9 eV. Sorted afterwards, those with a face that is said to be made neutral by a partly filled plane, or with a warning of a field, did no better than predicting no change, and those with a gap of over 6 eV were about 1.2 eV off. The work and the dipole are unchecked. About a fifth of the library was added after this comparison: most of its magnets, ordered alloys and semimetals, every crystal of over 24 atoms, and those with Pr, Nd or a noble gas.", "properties": {"valence offset": {"bar": "missed, with a mean error in a change of 0.92 eV, against a bar of 0.35 and 1.76 for predicting no change", "least_change_taken_as_resolved": "0.95 eV"}, "conduction offset": {"bar": "missed, with a mean error in a change of 0.70 eV, against a bar of 0.35 and 1.42 for predicting no change", "least_change_taken_as_resolved": "0.95 eV"}}}, "known_limit": "Our DFT code often warns that a k-mesh, which is shifted off Γ, lacks the crystal's symmetry. For 107 bulk crystals with that warning, the HSE06 gaps were within 0.1 eV of VASP's. Its effect on the slabs is untested.", "warnings": ["Nothing tests how far the two crystals would react in time, or whether this interface could be grown. Other faces, endings or oxygen contents can give very different values."], "substrate": {"formula": "Ba3V2O8", "space_group": "R-3m", "lattice_lengths_A": [5.751, 5.751, 21.286], "face": "(01-12)", "cells_in_the_ending": 1, "outer_planes_before_relaxing": "BaO, O at 0.5 Å, V at 1.2 Å, BaO₄ at 2.1 Å", "on_the_relaxed_bare_face": "each element's outermost atom lies at a depth of 0.0 Å for O, 0.5 Å for Ba and 1.3 Å for V", "hse06_gap_eV": 5.34, "r2scan_rvv10_gap_without_spin_orbit_coupling_eV": 4.16, "spin_orbit_coupling_included": true, "bare_ionisation_energy_eV": 6.83, "bare_electron_affinity_eV": 1.49}, "film": {"formula": "CuGaSe2", "space_group": "I-42d", "lattice_lengths_A": [5.594, 5.594, 11.04], "face": "(110)", "cells_in_the_ending": 1, "outer_planes_before_relaxing": "CuGaSe₂, CuGaSe₂ at 2.0 Å", "on_the_relaxed_bare_face": "each element's outermost atom lies at a depth of 0.0 Å for Se, 0.9 Å for Cu and 0.9 Å for Ga", "note": "The lattice lengths are the unstrained crystal's, and the bare levels the strained film's.", "hse06_gap_eV": 1.36, "r2scan_rvv10_gap_without_spin_orbit_coupling_eV": 0.59, "spin_orbit_coupling_included": true, "bare_ionisation_energy_eV": 5.62, "bare_electron_affinity_eV": 4.25}, "fit": "2 cells of CuGaSe₂(110) on 2 of Ba₃V₂O₈(01-12), with [1-10] along [01-1-1], in 90.1 Å² and 200 atoms; the film is strained by +4.2% and −1.0% in the plane and −1.6% along its normal", "values": {"valence_offset_eV": 3.33, "conduction_offset_eV": -0.65, "work_of_separation_J_per_m2": 0.83, "shortest_distance_across_A": 1.9, "interface_dipole_eV": 2.11, "alignment": "straddling (type I), with the lower conduction edge in CuGaSe₂ and the higher valence edge in CuGaSe₂"}, "standard_errors": {}, "definitions": {"valence_offset_eV": "The film's valence edge less the substrate's.", "conduction_offset_eV": "The film's conduction edge less the substrate's.", "work_of_separation_J_per_m2": "The energy to part the interface into two relaxed slabs, with the film still strained.", "shortest_distance_across_A": "The shortest distance between an atom of the substrate and one of the film.", "interface_dipole_eV": "How far joining raises the film's levels against the substrate's, from where a common vacuum level puts them."}, "search": ["the learned potential PET-MAD, with D3's dispersion, relaxed 32 placings, and has a work of separation of 0.90 J/m² for this one", "Ba₃V₂O₈ ends, before relaxing and in one cell of its face, in BaO, O at 0.5 Å, V at 1.2 Å, BaO₄ at 2.1 Å", "CuGaSe₂ ends, before relaxing and in one cell of its face, in CuGaSe₂, CuGaSe₂ at 2.0 Å"], "other_endings": [], "bonding": "shortest distance across 1.90 Å (Ga–O, the film's atom first); contacts within 1.17 times their covalent radii and 0.7 Å of both atoms' shortest: Ga–O 2.2 per nm² at 1.90–1.91 Å, Cu–O 2.2 per nm² at 2.03–2.15 Å, Se–Ba 4.4 per nm² at 3.13–3.27 Å", "structure": {"cell_A": [[0.0, 7.834, 0.0], [-11.502, 0.0, 0.0], [0.0, 0.0, 56.0]], "symbols": "O Ba O V O O Ba O O V O Ba O O Ba O V O O Ba O O V O Ba O O Ba O V O O Ba O O V O Ba O O Ba O V O O Ba O O V O Ba O O Ba O V O O Ba O O V O Ba O O Ba O V O O Ba O O V O Ba O O Ba O V O O Ba O O V O Ba O O Ba O V O O Ba O O V O Ba O Se Cu Ga Se Se Cu Ga Se Se Cu Ga Se Se Cu Ga Se Se Cu Ga Se Se Cu Ga Se Se Cu Ga Se Se Cu Ga Se Se Cu Ga Se Se Cu Ga Se Se Cu Ga Se Se Cu Ga Se Se Cu Ga Se Se Cu Ga Se Se Cu Ga Se Se Cu Ga Se Se Cu Ga Se Se Cu Ga Se Se Cu Ga Se Se Cu Ga Se Se Cu Ga Se Se Cu Ga Se Se Cu Ga Se Se Cu Ga Se", "substrate_atoms": 104, "positions_from_the_learned_potential_A": [[-5.76, 6.18, 7.43], [-2.88, 5.49, 8.0], [-5.78, 1.03, 8.24], [-5.76, 7.28, 8.72], [-4.29, 3.85, 9.53], [-1.46, 3.85, 9.54], [-2.87, 1.53, 9.76], [-1.45, 7.01, 9.69], [-4.3, 7.02, 9.67], [-5.75, 3.64, 10.41], [-11.5, 2.11, 11.17], [-2.87, 5.39, 11.52], [-5.75, 4.82, 11.66], [-2.88, 0.28, 12.09], [-5.75, 7.56, 12.25], [-2.87, 3.01, 12.59], [-2.88, 1.48, 13.31], [-1.48, 5.93, 14.01], [-4.27, 5.93, 14.01], [-5.75, 3.61, 14.15], [-4.27, 1.3, 14.29], [-1.48, 1.3, 14.29], [-2.88, 5.74, 14.98], [-2.88, 4.2, 15.71], [-0.0, 7.49, 16.0], [-2.88, 6.95, 16.2], [-5.75, 2.38, 16.61], [-2.88, 1.84, 16.81], [-5.75, 5.14, 17.1], [-5.75, 3.59, 17.82], [-4.35, 0.2, 18.52], [-1.4, 0.2, 18.52], [-2.88, 5.72, 18.66], [-1.4, 3.41, 18.8], [-4.35, 3.41, 18.8], [-5.75, 0.02, 19.5], [-0.02, 6.31, 20.2], [-2.87, 1.76, 20.51], [-5.74, 1.21, 20.74], [-2.85, 4.51, 21.09], [-5.74, 3.96, 21.23], [-2.83, 7.27, 21.77], [-2.84, 5.66, 22.37], [-1.49, 2.27, 23.38], [-4.24, 2.32, 23.03], [-5.56, 7.76, 23.12], [-4.3, 5.44, 23.22], [-1.39, 5.41, 23.23], [-3.0, 2.13, 24.18], [-3.22, 0.59, 24.85], [-11.27, 4.01, 24.85], [-3.27, 3.4, 25.39], [-0.01, 6.18, 7.43], [-8.63, 5.49, 8.0], [-0.03, 1.03, 8.24], [-0.01, 7.28, 8.72], [-10.04, 3.85, 9.53], [-7.21, 3.85, 9.54], [-8.62, 1.53, 9.76], [-7.2, 7.01, 9.69], [-10.05, 7.02, 9.67], [-11.5, 3.64, 10.41], [-5.75, 2.11, 11.17], [-8.62, 5.39, 11.52], [-0.0, 4.82, 11.66], [-8.63, 0.28, 12.09], [-11.5, 7.56, 12.25], [-8.62, 3.01, 12.59], [-8.63, 1.48, 13.31], [-7.23, 5.93, 14.01], [-10.03, 5.93, 14.01], [0.0, 3.61, 14.15], [-10.03, 1.3, 14.29], [-7.23, 1.3, 14.29], [-8.63, 5.74, 14.98], [-8.63, 4.2, 15.71], [-5.75, 7.49, 16.0], [-8.63, 6.95, 16.2], [0.0, 2.38, 16.61], [-8.63, 1.84, 16.81], [-11.5, 5.14, 17.1], [0.0, 3.59, 17.82], [-10.1, 0.2, 18.52], [-7.15, 0.2, 18.52], [-8.63, 5.72, 18.66], [-7.15, 3.41, 18.8], [-10.1, 3.41, 18.8], [0.0, 0.02, 19.5], [-5.71, 6.31, 20.2], [-8.62, 1.76, 20.53], [-0.04, 1.2, 20.75], [-8.61, 4.47, 21.12], [-11.5, 3.95, 21.26], [-8.63, 7.23, 21.52], [-8.61, 5.72, 22.3], [-7.26, 2.05, 23.25], [-10.01, 2.15, 23.1], [-0.12, 7.75, 23.13], [-10.06, 5.56, 23.19], [-7.15, 5.57, 23.18], [-8.7, 1.96, 24.17], [-8.96, 0.45, 25.09], [-5.86, 3.94, 24.76], [-8.75, 3.29, 25.2], [-3.96, 7.81, 48.24], [-10.81, 1.85, 47.65], [-10.75, 5.97, 47.66], [-9.75, 7.83, 48.57], [-6.97, 5.9, 46.3], [-8.6, 7.77, 46.48], [-2.55, 7.78, 46.3], [-6.96, 1.83, 46.31], [-9.81, 7.8, 44.39], [-11.22, 5.84, 44.41], [-11.24, 1.96, 44.37], [-4.02, 7.82, 44.34], [-6.91, 1.95, 42.44], [-2.59, 7.81, 42.42], [-8.34, 7.81, 42.42], [-6.91, 5.83, 42.4], [-4.03, 7.79, 40.49], [-11.21, 1.93, 40.48], [-11.22, 5.85, 40.48], [-9.78, 7.82, 40.46], [-6.91, 5.87, 38.55], [-8.34, 7.81, 38.53], [-2.59, 7.81, 38.53], [-6.91, 1.91, 38.51], [-9.78, 7.79, 36.6], [-11.21, 5.85, 36.58], [-11.22, 1.93, 36.58], [-4.03, 7.82, 36.56], [-6.91, 1.95, 34.66], [-2.59, 7.81, 34.64], [-8.34, 7.81, 34.64], [-6.91, 5.83, 34.62], [-4.03, 7.79, 32.71], [-11.21, 1.93, 32.69], [-11.22, 5.85, 32.69], [-9.78, 7.82, 32.67], [-6.91, 5.9, 30.79], [-8.41, 7.79, 30.68], [-2.58, 7.79, 30.73], [-6.97, 1.91, 30.79], [-9.8, 7.76, 28.72], [-11.32, 5.86, 28.67], [-11.17, 1.91, 28.92], [-4.01, 0.01, 28.76], [-6.6, 1.82, 26.97], [-8.08, 3.68, 27.22], [-8.27, 0.19, 26.82], [-7.05, 5.9, 26.94], [-9.71, 3.89, 48.24], [-5.06, 5.77, 47.65], [-5.0, 2.05, 47.66], [-3.99, 3.92, 48.57], [-1.22, 1.99, 46.3], [-2.85, 3.86, 46.48], [-8.3, 3.86, 46.3], [-1.21, 5.75, 46.31], [-4.06, 3.89, 44.39], [-5.47, 1.92, 44.41], [-5.49, 5.87, 44.37], [-9.77, 3.9, 44.34], [-1.16, 5.87, 42.44], [-8.34, 3.89, 42.42], [-2.59, 3.89, 42.42], [-1.16, 1.91, 42.4], [-9.78, 3.87, 40.49], [-5.46, 5.85, 40.48], [-5.47, 1.93, 40.48], [-4.03, 3.91, 40.46], [-1.16, 1.95, 38.55], [-2.59, 3.89, 38.53], [-8.34, 3.89, 38.53], [-1.16, 5.83, 38.51], [-4.03, 3.87, 36.6], [-5.46, 1.93, 36.58], [-5.47, 5.85, 36.58], [-9.78, 3.91, 36.56], [-1.16, 5.87, 34.66], [-8.34, 3.89, 34.64], [-2.59, 3.89, 34.64], [-1.16, 1.91, 34.62], [-9.78, 3.87, 32.71], [-5.46, 5.85, 32.69], [-5.47, 1.93, 32.69], [-4.03, 3.91, 32.67], [-1.18, 1.95, 30.81], [-2.6, 3.92, 30.72], [-8.34, 3.93, 30.73], [-1.13, 5.83, 30.72], [-4.11, 3.92, 28.84], [-5.42, 1.91, 29.01], [-5.51, 5.93, 28.8], [-9.83, 3.94, 28.8], [-1.3, 5.94, 26.81], [-2.65, 0.07, 26.72], [-2.5, 3.91, 27.03], [-1.07, 1.91, 27.01]], "relaxed_positions_A": [[-5.76, 6.18, 7.43], [-2.88, 5.49, 8.0], [-5.78, 1.03, 8.24], [-5.76, 7.28, 8.72], [-4.29, 3.85, 9.53], [-1.46, 3.85, 9.54], [-2.87, 1.53, 9.76], [-1.45, 7.01, 9.69], [-4.3, 7.02, 9.67], [-5.75, 3.64, 10.41], [-11.5, 2.11, 11.17], [-2.87, 5.39, 11.52], [-5.75, 4.82, 11.66], [-2.88, 0.28, 12.09], [-5.75, 7.56, 12.25], [-2.87, 3.01, 12.59], [-2.88, 1.48, 13.31], [-1.48, 5.93, 14.01], [-4.27, 5.93, 14.01], [-5.75, 3.61, 14.15], [-4.27, 1.3, 14.29], [-1.48, 1.3, 14.29], [-2.88, 5.74, 14.98], [-2.88, 4.2, 15.71], [0.0, 7.49, 16.0], [-2.88, 6.95, 16.2], [-5.75, 2.38, 16.61], [-2.88, 1.84, 16.81], [-5.75, 5.14, 17.1], [-5.75, 3.59, 17.82], [-4.35, 0.2, 18.52], [-1.4, 0.2, 18.52], [-2.88, 5.72, 18.66], [-1.4, 3.41, 18.8], [-4.35, 3.41, 18.8], [-5.75, 0.02, 19.5], [-0.02, 6.3, 20.17], [-2.87, 1.76, 20.54], [-5.74, 1.2, 20.74], [-2.85, 4.5, 21.08], [-5.74, 3.96, 21.25], [-2.84, 7.26, 21.73], [-2.84, 5.66, 22.35], [-1.5, 2.3, 23.31], [-4.25, 2.34, 23.0], [-5.55, 7.78, 23.16], [-4.29, 5.45, 23.22], [-1.39, 5.42, 23.21], [-2.99, 2.16, 24.15], [-3.2, 0.61, 24.79], [-11.26, 4.05, 24.88], [-3.27, 3.42, 25.36], [-0.01, 6.18, 7.43], [-8.63, 5.49, 8.0], [-0.03, 1.03, 8.24], [-0.01, 7.28, 8.72], [-10.04, 3.85, 9.53], [-7.21, 3.85, 9.54], [-8.62, 1.53, 9.76], [-7.2, 7.01, 9.69], [-10.05, 7.02, 9.67], [-11.5, 3.64, 10.41], [-5.75, 2.11, 11.17], [-8.62, 5.39, 11.52], [0.0, 4.82, 11.66], [-8.63, 0.28, 12.09], [-11.5, 7.56, 12.25], [-8.62, 3.01, 12.59], [-8.63, 1.48, 13.31], [-7.23, 5.93, 14.01], [-10.03, 5.93, 14.01], [0.0, 3.61, 14.15], [-10.03, 1.3, 14.29], [-7.23, 1.3, 14.29], [-8.63, 5.74, 14.98], [-8.63, 4.2, 15.71], [-5.75, 7.49, 16.0], [-8.63, 6.95, 16.2], [0.0, 2.38, 16.61], [-8.63, 1.84, 16.81], [-11.5, 5.14, 17.1], [0.0, 3.59, 17.82], [-10.1, 0.2, 18.52], [-7.15, 0.2, 18.52], [-8.63, 5.72, 18.66], [-7.15, 3.41, 18.8], [-10.1, 3.41, 18.8], [0.0, 0.02, 19.5], [-5.71, 6.3, 20.17], [-8.62, 1.76, 20.55], [-0.04, 1.2, 20.76], [-8.62, 4.45, 21.12], [-11.5, 3.95, 21.29], [-8.62, 7.19, 21.44], [-8.61, 5.72, 22.28], [-7.27, 2.07, 23.2], [-10.02, 2.18, 23.06], [-0.13, 7.79, 23.19], [-10.06, 5.59, 23.18], [-7.14, 5.57, 23.15], [-8.71, 1.99, 24.13], [-8.99, 0.5, 25.05], [-5.85, 3.96, 24.77], [-8.74, 3.33, 25.16], [-3.97, 7.82, 48.22], [-10.82, 1.87, 47.63], [-10.76, 5.99, 47.64], [-9.76, 7.85, 48.55], [-6.98, 5.92, 46.28], [-8.61, 7.79, 46.46], [-2.56, 7.8, 46.28], [-6.98, 1.85, 46.29], [-9.82, 7.82, 44.37], [-11.23, 5.86, 44.39], [-11.25, 1.98, 44.35], [-4.03, 7.84, 44.32], [-6.92, 1.97, 42.42], [-2.6, 7.83, 42.4], [-8.36, 7.83, 42.4], [-6.92, 5.85, 42.38], [-4.05, 7.81, 40.47], [-11.23, 1.95, 40.46], [-11.23, 5.87, 40.46], [-9.8, 7.84, 40.43], [-6.92, 5.89, 38.53], [-8.35, 7.83, 38.51], [-2.6, 7.83, 38.51], [-6.92, 1.93, 38.49], [-9.8, 7.81, 36.58], [-11.23, 5.87, 36.56], [-11.23, 1.95, 36.56], [-4.04, 7.84, 36.54], [-6.92, 1.97, 34.64], [-2.6, 7.83, 34.61], [-8.36, 7.83, 34.62], [-6.92, 5.85, 34.6], [-4.05, 7.81, 32.69], [-11.23, 1.95, 32.67], [-11.23, 5.87, 32.67], [-9.8, 7.84, 32.65], [-6.92, 5.91, 30.77], [-8.4, 7.8, 30.68], [-2.6, 7.8, 30.71], [-6.98, 1.92, 30.76], [-9.81, 7.77, 28.71], [-11.32, 5.87, 28.66], [-11.18, 1.91, 28.9], [-4.02, 0.03, 28.73], [-6.64, 1.84, 26.96], [-8.12, 3.72, 27.17], [-8.31, 0.22, 26.8], [-7.06, 5.93, 26.9], [-9.73, 3.91, 48.22], [-5.07, 5.79, 47.63], [-5.01, 2.07, 47.64], [-4.01, 3.93, 48.55], [-1.23, 2.01, 46.28], [-2.86, 3.88, 46.46], [-8.31, 3.88, 46.28], [-1.23, 5.77, 46.29], [-4.07, 3.91, 44.37], [-5.48, 1.94, 44.39], [-5.5, 5.89, 44.35], [-9.78, 3.92, 44.32], [-1.17, 5.89, 42.42], [-8.35, 3.91, 42.4], [-2.6, 3.91, 42.4], [-1.17, 1.93, 42.38], [-9.8, 3.89, 40.47], [-5.48, 5.87, 40.46], [-5.48, 1.95, 40.46], [-4.04, 3.93, 40.43], [-1.17, 1.97, 38.53], [-2.6, 3.91, 38.51], [-8.36, 3.91, 38.51], [-1.17, 5.85, 38.49], [-4.05, 3.89, 36.58], [-5.48, 1.95, 36.56], [-5.48, 5.87, 36.56], [-9.8, 3.93, 36.54], [-1.17, 5.89, 34.64], [-8.35, 3.91, 34.61], [-2.6, 3.91, 34.62], [-1.17, 1.93, 34.6], [-9.8, 3.89, 32.69], [-5.48, 5.87, 32.67], [-5.48, 1.95, 32.67], [-4.04, 3.93, 32.65], [-1.2, 1.97, 30.79], [-2.6, 3.93, 30.72], [-8.35, 3.94, 30.73], [-1.15, 5.85, 30.69], [-4.11, 3.92, 28.82], [-5.42, 1.92, 28.99], [-5.51, 5.94, 28.78], [-9.84, 3.94, 28.77], [-1.31, 5.97, 26.8], [-2.69, 0.08, 26.69], [-2.5, 3.92, 27.03], [-1.09, 1.92, 26.97]], "largest_force_eV_per_A": 0.043}, "run_times": ["structure search with the learned potential PET-MAD and D3 (200 atoms): 391 s on 16 vCPUs (AMD EPYC).", "r²SCAN+rVV10 potentials and edges of a bulk crystal in our DFT code, 2 runs (8 to 13 atoms): 6 to 7 s each on 16 vCPUs (AMD EPYC).", "HSE06 band edges of a bulk crystal in our DFT code, 2 runs (8 to 13 atoms): 14 to 21 s each on 16 vCPUs (AMD EPYC).", "r²SCAN+rVV10 relaxation of a slab in our DFT code, 3 runs (96 to 200 atoms): 65 to 1,865 s each on 16 vCPUs (AMD EPYC, Intel Xeon).", "r²SCAN+rVV10 single point of a slab in our DFT code, 3 runs (96 to 200 atoms): 41 to 690 s each on 16 vCPUs (AMD EPYC)."]}